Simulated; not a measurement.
{"material": "Fd-3m SrPd₂(111) on P-6m2 GaSe(0001)", "family": "metals on semiconductors and insulators", "design": {"substrate": "GaSe", "film": "SrPd2", "fit": 1}, "method": "One abrupt interface between two stoichiometric slabs in vacuum, at 0 K, with the film strained to the substrate. Indices are on the axes of each space group's standard setting. Each crystal was relaxed beforehand in r²SCAN+rVV10 in VASP. The learned potential PET-MAD ranked its faces and endings, and with D3 chose the arrangement, and but for magnetic metals and some other magnets set the film's thinning and inner displacements and each slab's far face, which DFT holds as they are. r²SCAN+rVV10 in our DFT code (PAW, 480 eV, dipole correction) relaxed up to 6 Å on each side of the interface, and the same atoms of each slab alone, for up to three pairs of endings. The values are those of the pair with the highest work of separation less the cost of its two cuts, which is the potential's less what the bare slabs gain in DFT. Band edges are those of the unstrained bulk crystals in HSE06, plus any spin–orbit shift from r²SCAN in VASP, lined up by the atoms' potentials in each slab's middle, and followed to the interface along any field there.", "check_against_measurements": {"summary": "The barriers were compared with published measurements on 249 pairs, whatever face was measured and with a pair's two barriers related by its measured gap, and were 0.45 eV off for electrons and 0.53 for holes (root mean square), with the largest misses on wide gaps. Their differences between two substrates under one metal beat predicting none, though for electrons only narrowly without the gaps of over 5 eV, but those between two metals on one substrate didn't: they were 0.44 eV off against 0.38, though 70% of those measured at 0.2 eV or more had the right sign. The works were compared with those of 62 pairs, mostly from liquid drops on ceramics or glass and then raised by 28% (the median by which the solid metals' calculated surface energies exceed their liquids' measured surface tensions), and were 0.76 J/m² too high on average, most of all on nitrides, SiC and diamond, and their differences were worse than predicting none (1.04 against 0.54 J/m²). The dipole is unchecked. Where two metals' barriers were calculated to differ by 0.65 eV or more, the measured difference was typically a third of that, so a ranking of metals is the calculation's, and may not hold in real contacts. The 25 electron barriers that were calculated at 0.6 eV or less, with 1.5 eV or more for holes, were 0.5 eV too low on average. About a fifth of the library was added after this comparison: most of its magnets, ordered alloys and semimetals, every crystal of over 24 atoms, and those with Pr, Nd or a noble gas. Eleven electron barriers with those metals, seven of them Cr's, were then 0.77 eV off, or 0.43 without Cr on BN, which was 2.2 eV too low. Three more were stopped unfinished.", "properties": {"electron barrier": {"bar": "missed, with an error in a change of substrate of 0.63 eV, against a bar of 0.40 and 1.31 for predicting no change", "least_change_taken_as_resolved": "0.65 eV"}, "hole barrier": {"bar": "missed, with an error in a change of substrate of 0.80 eV, against a bar of 0.40 and 1.71 for predicting no change", "least_change_taken_as_resolved": "0.8 eV"}}, "failed": {"a barrier's change between two metals on one substrate": "an error of 0.44 eV, against a bar of 0.40 and 0.38 for predicting no change", "work of separation": "an error in a change of 1.04 J/m², against a bar of 0.45 and 0.54 for predicting no change"}}, "known_limit": "Against measurements of liquid metals on crystals with a gap, this method's works of separation did worse than predicting no change. They are those of ideal, clean faces, and can be many times the measured ones, above all on diamond, SiC and nitrides.", "warnings": ["Nothing tests how far the two crystals would react in time, or whether this interface could be grown. Other faces, endings or oxygen contents can give very different values."], "caution": "Some of these results are doubtful; see the notes after them.", "substrate": {"formula": "GaSe", "space_group": "P-6m2", "lattice_lengths_A": [3.76, 3.76, 16.028], "face": "(0001)", "cells_in_the_ending": 1, "outer_planes_before_relaxing": "Se, Ga at 1.2 Å", "on_the_relaxed_bare_face": "each element's outermost atom lies at a depth of 0.0 Å for Se and 1.2 Å for Ga", "hse06_gap_eV": 1.78, "r2scan_rvv10_gap_without_spin_orbit_coupling_eV": 1.39, "spin_orbit_coupling_included": true, "bare_ionisation_energy_eV": 5.43, "bare_electron_affinity_eV": 3.65}, "film": {"formula": "SrPd2", "space_group": "Fd-3m", "lattice_lengths_A": [7.834, 7.834, 7.834], "face": "(111)", "cells_in_the_ending": 1, "outer_planes_before_relaxing": "Pd, Sr at 0.6 Å, Pd₃ at 2.3 Å", "on_the_relaxed_bare_face": "each element's outermost atom lies at a depth of 0.0 Å for Pd and 0.3 Å for Sr", "note": "The lattice lengths are the unstrained crystal's, and the bare levels the strained film's.", "bare_work_function_eV": 2.83}, "fit": "3 cells of SrPd₂(111) on 7 of GaSe(0001), with [1-21] along [5-4-10], in 85.7 Å² and 166 atoms; the film is strained by +3.7% and +3.7% in the plane and −3.0% along its normal", "values": {"electron_barrier_eV": 0.16, "hole_barrier_eV": 1.62, "work_of_separation_J_per_m2": 0.88, "shortest_distance_across_A": 2.44, "interface_dipole_eV": -0.99}, "standard_errors": {"electron_barrier_eV": 0.2, "hole_barrier_eV": 0.2, "interface_dipole_eV": 0.2}, "definitions": {"electron_barrier_eV": "The substrate's conduction edge less the Fermi level.", "hole_barrier_eV": "The Fermi level less the substrate's valence edge.", "work_of_separation_J_per_m2": "The energy to part the interface into two relaxed slabs, with the film still strained.", "shortest_distance_across_A": "The shortest distance between an atom of the substrate and one of the film.", "interface_dipole_eV": "How far joining raises the film's levels against the substrate's, from where a common vacuum level puts them.", "standard_errors": "Rough allowances for tied endings, a field in a slab, charge in r²SCAN's bands or a semimetal's gap on the k-mesh. They aren't statistical, and leave out the method's own error."}, "search": ["the learned potential PET-MAD, with D3's dispersion, relaxed 64 placings of 4 pairs of endings, and has a work of separation of 0.97 J/m² for this one", "GaSe ends, before relaxing and in one cell of its face, in Se, Ga at 1.2 Å", "SrPd₂ ends, before relaxing and in one cell of its face, in Pd, Sr at 0.6 Å, Pd₃ at 2.3 Å"], "other_endings": ["in the same DFT with GaSe ending in another arrangement of the same planes, which ranks 0.00 J/m² behind: electron barrier 0.18 eV, hole barrier 1.60 eV, dipole −0.98 eV and work of separation 0.88 J/m², with a bare ionisation energy of 5.41 eV for GaSe and Pd–Se nearest across (its joined cell's furthest atom, of Se, moved 0.22 Å; less sure, for charge in r²SCAN's own bands)", "in the same DFT with GaSe ending in another arrangement of the same planes and SrPd₂ ending in Sr, Pd₃ at 1.7 Å, which ranks 0.36 J/m² behind: electron barrier 0.06 eV, hole barrier 1.72 eV, dipole −1.74 eV and work of separation 0.52 J/m², with a bare ionisation energy of 5.41 eV for GaSe, a bare work function of 1.95 eV for SrPd₂ and Sr–Se nearest across (its joined cell's furthest atom, of Sr, moved 0.26 Å; less sure, for charge in r²SCAN's own bands)", "another pair of endings ties with the first, in this ranking or in the potential's alone, so its values could have come first"], "bonding": "shortest distance across 2.44 Å (Pd–Se, the film's atom first); contacts within 1.17 times their covalent radii and 0.7 Å of both atoms' shortest: Pd–Se 3.5 per nm² at 2.44–2.46 Å, Sr–Se 4.7 per nm² at 3.01–3.39 Å", "structure": {"cell_A": [[-1.88, 9.768, 0.0], [-7.52, -6.512, 0.0], [0.0, 0.0, 57.6]], "symbols": "Se Ga Ga Se Se Ga Ga Se Se Ga Ga Se Se Ga Ga Se Se Ga Ga Se Se Ga Ga Se Se Ga Ga Se Se Ga Ga Se Se Ga Ga Se Se Ga Ga Se Se Ga Ga Se Se Ga Ga Se Se Ga Ga Se Se Ga Ga Se Se Ga Ga Se Se Ga Ga Se Se Ga Ga Se Se Ga Ga Se Se Ga Ga Se Se Ga Ga Se Se Ga Ga Se Se Ga Ga Se Se Ga Ga Se Se Ga Ga Se Se Ga Ga Se Se Ga Ga Se Se Ga Ga Se Se Ga Ga Se Sr Pd Pd Pd Sr Pd Sr Pd Pd Pd Sr Pd Sr Pd Pd Pd Sr Pd Sr Pd Pd Pd Sr Pd Sr Pd Pd Pd Sr Pd Sr Pd Pd Pd Sr Pd Sr Pd Pd Pd Sr Pd Sr Pd Pd Pd Sr Pd Sr Pd Pd Pd Sr Pd", "substrate_atoms": 112, "positions_from_the_learned_potential_A": [[-3.76, -2.17, 7.05], [-5.64, -3.25, 8.21], [-5.64, -3.26, 10.65], [-3.76, -2.17, 11.81], [-5.64, -3.26, 15.08], [-5.64, -1.09, 16.24], [-5.64, -1.09, 18.67], [-5.64, -3.26, 19.83], [-3.76, -2.17, 23.09], [-5.64, -3.26, 24.25], [-5.64, -3.26, 26.68], [-3.76, -2.17, 27.84], [-5.64, -3.26, 31.11], [-5.64, -1.09, 32.26], [-5.64, -1.11, 34.72], [-5.63, -3.28, 35.96], [-5.64, 1.09, 7.05], [-7.52, 0.0, 8.21], [-7.52, -0.0, 10.65], [-5.64, 1.09, 11.81], [-7.52, -0.0, 15.08], [-7.52, 2.17, 16.24], [-7.52, 2.17, 18.67], [-7.52, -0.0, 19.83], [-5.64, 1.09, 23.09], [-7.52, -0.0, 24.25], [-7.52, -0.0, 26.68], [-5.64, 1.09, 27.84], [-7.52, -0.0, 31.11], [-7.54, 2.16, 32.23], [-7.58, 2.11, 34.67], [-7.49, -0.01, 35.96], [-1.88, 1.09, 7.05], [-3.76, 0.0, 8.21], [-3.76, -0.0, 10.65], [-1.88, 1.09, 11.81], [-3.76, -0.0, 15.08], [-3.76, 2.17, 16.24], [-3.76, 2.17, 18.67], [-3.76, -0.0, 19.83], [-1.88, 1.09, 23.09], [-3.76, -0.0, 24.25], [-3.76, -0.0, 26.68], [-1.88, 1.09, 27.84], [-3.76, -0.0, 31.11], [-3.74, 2.16, 32.23], [-3.66, 2.13, 34.67], [-3.78, 0.01, 35.96], [-3.76, 4.34, 7.05], [-5.64, 3.26, 8.21], [-5.64, 3.26, 10.65], [-3.76, 4.34, 11.81], [-5.64, 3.26, 15.08], [-5.64, 5.43, 16.24], [-5.64, 5.43, 18.67], [-5.64, 3.26, 19.83], [-3.76, 4.34, 23.09], [-5.64, 3.26, 24.25], [-5.64, 3.26, 26.68], [-3.76, 4.34, 27.84], [-5.64, 3.26, 31.11], [-5.64, 5.45, 32.23], [-5.63, 5.51, 34.67], [-5.63, 3.25, 35.64], [-7.52, 4.34, 7.05], [-0.0, 0.0, 8.21], [-9.4, 3.26, 10.65], [-7.52, 4.34, 11.81], [0.0, 0.0, 15.08], [-7.52, -4.34, 16.24], [-7.52, -4.34, 18.67], [0.0, 0.0, 19.83], [-7.52, 4.34, 23.09], [0.0, 0.0, 24.25], [0.0, 0.0, 26.68], [-7.52, 4.34, 27.84], [0.0, 0.0, 31.11], [-7.52, -4.34, 32.26], [-7.53, -4.32, 34.73], [-9.34, 3.27, 35.97], [-7.52, -2.17, 7.05], [-1.88, 3.26, 8.21], [-1.88, 3.26, 10.65], [-7.52, -2.17, 11.81], [-1.88, 3.26, 15.08], [-1.88, 5.43, 16.24], [-1.88, 5.43, 18.67], [-1.88, 3.26, 19.83], [-7.52, -2.17, 23.09], [-1.88, 3.26, 24.25], [-1.88, 3.26, 26.68], [-7.52, -2.17, 27.84], [-1.88, 3.26, 31.11], [-1.88, 5.43, 32.26], [-1.85, 5.42, 34.73], [-1.87, 3.26, 35.97], [-1.88, 7.6, 7.05], [-3.76, 6.51, 8.21], [-3.76, 6.51, 10.65], [-1.88, 7.6, 11.81], [-3.76, 6.51, 15.08], [-1.88, -1.09, 16.24], [-1.88, -1.09, 18.67], [-3.76, 6.51, 19.83], [-1.88, 7.6, 23.09], [-3.76, 6.51, 24.25], [-3.76, 6.51, 26.68], [-1.88, 7.6, 27.84], [-3.76, 6.51, 31.11], [-1.88, -1.08, 32.25], [-1.86, -1.09, 34.73], [-3.74, 6.47, 35.97], [-2.41, 2.2, 50.55], [-6.15, -1.04, 49.0], [-1.49, 4.93, 49.0], [-7.1, -3.78, 49.0], [-2.41, 2.21, 47.26], [-7.42, -2.14, 46.83], [-3.03, 5.46, 46.32], [-1.15, 3.29, 44.64], [-3.98, 2.75, 44.63], [-7.74, -0.51, 44.63], [-3.03, 5.46, 42.95], [-2.4, 2.22, 42.47], [-7.42, -2.13, 41.9], [-3.64, 1.13, 40.34], [-0.84, 1.67, 40.31], [-2.7, 3.84, 40.29], [-7.44, -2.15, 38.47], [-4.88, 0.06, 38.2], [-4.29, -3.22, 50.55], [-0.51, 0.05, 49.0], [-3.37, -0.5, 49.0], [-3.34, 7.07, 49.0], [-4.29, -3.22, 47.26], [-1.78, -1.05, 46.83], [-4.91, 0.04, 46.32], [-3.03, -2.14, 44.64], [-5.86, -2.68, 44.63], [-2.1, 0.58, 44.63], [-4.91, 0.02, 42.95], [-4.3, -3.23, 42.47], [-1.78, -1.05, 41.91], [-5.55, -4.31, 40.28], [-4.62, 6.01, 40.34], [-4.61, -1.6, 40.32], [-1.81, -1.06, 38.49], [-6.79, -5.45, 38.19], [-8.05, 1.12, 50.55], [-4.27, 4.39, 49.0], [-7.13, 3.84, 49.0], [-5.22, 1.64, 49.0], [-8.05, 1.12, 47.26], [-5.54, 3.29, 46.83], [-6.79, -5.39, 46.32], [-6.79, 2.2, 44.64], [-2.1, 8.18, 44.63], [-5.86, 4.92, 44.63], [-6.81, -5.39, 42.95], [-8.04, 1.12, 42.47], [-5.55, 3.29, 41.97], [-1.77, 6.55, 40.31], [-6.48, 0.55, 40.29], [-8.36, 2.72, 40.33], [-5.52, 3.28, 38.64], [-3.09, 5.48, 38.19]], "relaxed_positions_A": [[-3.76, -2.17, 7.05], [-5.64, -3.25, 8.21], [-5.64, -3.26, 10.65], [-3.76, -2.17, 11.81], [-5.64, -3.26, 15.08], [-5.64, -1.09, 16.24], [-5.64, -1.09, 18.67], [-5.64, -3.26, 19.83], [-3.76, -2.17, 23.09], [-5.64, -3.26, 24.25], [-5.64, -3.26, 26.68], [-3.76, -2.17, 27.84], [-5.64, -3.26, 31.11], [-5.64, -1.08, 32.26], [-5.62, -1.1, 34.7], [-5.65, -3.27, 35.91], [-5.64, 1.09, 7.05], [-7.52, 0.0, 8.21], [-7.52, -0.0, 10.65], [-5.64, 1.09, 11.81], [-7.52, 0.0, 15.08], [-7.52, 2.17, 16.24], [-7.52, 2.17, 18.67], [-7.52, 0.0, 19.83], [-5.64, 1.09, 23.09], [-7.52, 0.0, 24.25], [-7.52, 0.0, 26.68], [-5.64, 1.09, 27.84], [-7.52, 0.0, 31.11], [-7.53, 2.16, 32.24], [-7.6, 2.15, 34.67], [-7.49, -0.0, 35.9], [-1.88, 1.09, 7.05], [-3.76, 0.0, 8.21], [-3.76, -0.0, 10.65], [-1.88, 1.09, 11.81], [-3.76, 0.0, 15.08], [-3.76, 2.17, 16.24], [-3.76, 2.17, 18.67], [-3.76, 0.0, 19.83], [-1.88, 1.09, 23.09], [-3.76, 0.0, 24.25], [-3.76, 0.0, 26.68], [-1.88, 1.09, 27.84], [-3.76, 0.0, 31.11], [-3.74, 2.17, 32.25], [-3.67, 2.12, 34.68], [-3.83, 0.02, 35.99], [-3.76, 4.34, 7.05], [-5.64, 3.26, 8.21], [-5.64, 3.26, 10.65], [-3.76, 4.34, 11.81], [-5.64, 3.26, 15.08], [-5.64, 5.43, 16.24], [-5.64, 5.43, 18.67], [-5.64, 3.26, 19.83], [-3.76, 4.34, 23.09], [-5.64, 3.26, 24.25], [-5.64, 3.26, 26.68], [-3.76, 4.34, 27.84], [-5.64, 3.26, 31.11], [-5.64, 5.44, 32.25], [-5.61, 5.53, 34.68], [-5.63, 3.26, 35.64], [-7.52, 4.34, 7.05], [-0.0, 0.0, 8.21], [-9.4, 3.26, 10.65], [-7.52, 4.34, 11.81], [0.0, 0.0, 15.08], [-7.52, -4.34, 16.24], [-7.52, -4.34, 18.67], [0.0, 0.0, 19.83], [-7.52, 4.34, 23.09], [0.0, 0.0, 24.25], [0.0, 0.0, 26.68], [-7.52, 4.34, 27.84], [0.0, 0.0, 31.11], [-7.52, -4.35, 32.27], [-7.54, -4.33, 34.71], [-9.32, 3.33, 36.02], [-7.52, -2.17, 7.05], [-1.88, 3.26, 8.21], [-1.88, 3.26, 10.65], [-7.52, -2.17, 11.81], [-1.88, 3.26, 15.08], [-1.88, 5.43, 16.24], [-1.88, 5.43, 18.67], [-1.88, 3.26, 19.83], [-7.52, -2.17, 23.09], [-1.88, 3.26, 24.25], [-1.88, 3.26, 26.68], [-7.52, -2.17, 27.84], [-1.88, 3.26, 31.11], [-1.89, 5.43, 32.27], [-1.86, 5.45, 34.71], [-1.87, 3.29, 35.93], [-1.88, 7.6, 7.05], [-3.76, 6.51, 8.21], [-3.76, 6.51, 10.65], [-1.88, 7.6, 11.81], [-3.76, 6.51, 15.08], [-1.88, -1.09, 16.24], [-1.88, -1.09, 18.67], [-3.76, 6.51, 19.83], [-1.88, 7.6, 23.09], [-3.76, 6.51, 24.25], [-3.76, 6.51, 26.68], [-1.88, 7.6, 27.84], [-3.76, 6.51, 31.11], [-1.88, -1.08, 32.29], [-1.85, -1.07, 34.77], [-3.72, 6.44, 36.01], [-2.41, 2.2, 50.59], [-6.15, -1.04, 49.05], [-1.49, 4.92, 49.05], [-7.1, -3.79, 49.05], [-2.41, 2.2, 47.3], [-7.42, -2.14, 46.87], [-3.03, 5.46, 46.36], [-1.15, 3.28, 44.68], [-3.98, 2.74, 44.68], [-7.74, -0.51, 44.68], [-3.03, 5.46, 42.96], [-2.41, 2.22, 42.51], [-7.43, -2.14, 41.93], [-3.64, 1.14, 40.36], [-0.87, 1.68, 40.32], [-2.71, 3.83, 40.29], [-7.43, -2.14, 38.47], [-4.82, 0.04, 38.22], [-4.29, -3.23, 50.59], [-0.51, 0.04, 49.05], [-3.37, -0.5, 49.05], [-3.34, 7.07, 49.05], [-4.29, -3.22, 47.3], [-1.78, -1.06, 46.87], [-4.91, 0.03, 46.36], [-3.03, -2.14, 44.68], [-5.86, -2.68, 44.68], [-2.1, 0.58, 44.68], [-4.92, 0.02, 42.96], [-4.3, -3.23, 42.51], [-1.79, -1.06, 41.96], [-5.56, -4.29, 40.29], [-4.65, 6.02, 40.35], [-4.62, -1.62, 40.33], [-1.8, -1.06, 38.53], [-6.84, -5.47, 38.21], [-8.05, 1.11, 50.59], [-4.27, 4.38, 49.05], [-7.13, 3.84, 49.05], [-5.22, 1.64, 49.05], [-8.05, 1.12, 47.3], [-5.54, 3.29, 46.87], [-6.79, -5.39, 46.36], [-6.79, 2.2, 44.68], [-2.1, 8.17, 44.68], [-5.86, 4.92, 44.68], [-6.8, -5.39, 42.96], [-8.04, 1.11, 42.51], [-5.55, 3.29, 41.99], [-1.77, 6.55, 40.32], [-6.5, 0.56, 40.28], [-8.37, 2.71, 40.34], [-5.54, 3.28, 38.65], [-3.11, 5.52, 38.21]], "largest_force_eV_per_A": 0.025}, "notes_on_the_results": {"warnings": ["The Fermi level has reached r²SCAN's own conduction band, whose carriers hold it back, so the barriers are less sure. The edges are read just behind the relaxed atoms."]}, "run_times": ["structure search with the learned potential PET-MAD and D3 (166 atoms): 420 s on 16 vCPUs (AMD EPYC).", "r²SCAN+rVV10 potentials and edges of a bulk crystal in our DFT code (8 atoms): 5 s on 16 vCPUs (AMD EPYC).", "HSE06 band edges of a bulk crystal in our DFT code (8 atoms): 9 s on 16 vCPUs (AMD EPYC).", "r²SCAN+rVV10 relaxation of a slab in our DFT code, 4 runs (54 to 166 atoms): 102 to 8,222 s each on 16 vCPUs (AMD EPYC, Intel Xeon).", "r²SCAN+rVV10 single point of a slab in our DFT code, 2 runs (166 atoms): 3,298 to 4,190 s each on 60 vCPUs (AMD EPYC).", "r²SCAN+rVV10 relaxation of a slab in our DFT code, 3 runs (112 to 166 atoms): 132 to 534 s each on 16 vCPUs (AMD EPYC).", "r²SCAN+rVV10 single point of a slab in our DFT code, 2 runs (112 atoms): 143 to 285 s each on 16 vCPUs (AMD EPYC, Intel Xeon).", "r²SCAN+rVV10 single point of a slab in our DFT code, 2 runs (54 atoms): 261 to 408 s each on 16 vCPUs (AMD EPYC, Intel Xeon).", "r²SCAN+rVV10 single point of a slab in our DFT code (166 atoms): 425 s on 60 vCPUs (AMD EPYC)."]}